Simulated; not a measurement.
{"reaction": "WCl6 + Si2H6 → W(SiH3)Cl5 + SiH3Cl", "what": "Silylation in the gas: Cl on W changes places with SiH3 on the Si of Si2H6.", "about": "One reaction of two uncharged molecules in the gas. The first is a precursor for atomic layer or chemical vapour deposition, a fragment of one or the product of its earlier exchanges, and the other a co-reactant, etchant, by-product or radical that it may meet. Such reactions run where doses overlap, and are only analogues of those on a surface. The reaction was listed by rule, so the same pair may react faster in another way, and its molecules may never have been made. Each is taken as a monomer, though some, such as BH3 and many of Al's, dimerise. Formulas show which atoms are joined, and no multiple bonds.", "method": {"program": "PySCF 2.15.1, in Gaussian basis sets with density fitting. Elements beyond Kr have scalar-relativistic core potentials, and lighter ones no relativity.", "search": "The learned potential OrbMol-v2 searched each molecule's shapes, conformers and spins. It sought the path from random guesses with the bonds half made, and by drawing the free molecules together, and followed each saddle down on both sides. Isomers of one complex are taken to interconvert freely.", "structures": "The lowest few forms of each molecule and the lowest path's saddles were relaxed in ωB97X-D3(BJ), in def2-TZVP with def2-SVP on C and H. So were that path's intermediates, and the reactants' complex and the deepest one where the potential binds them by over 34 kJ/mol, in one whole spin. That functional also gave the harmonic vibrations (by finite differences), the dipoles, the Mayer bond orders and the Hirshfeld charges, whose free atoms are spherical, spin-restricted Hartree–Fock ones."}, "no_result": "No minimum was found in which W(SiH3)Cl5 stays as it's written. In ωB97X-D3(BJ) the lowest of its 2 starts relaxed to a form in which a new Cl–Si bond has formed. So no path was sought.", "run_times": ["search over shapes, conformers and spins, with the learned potential OrbMol-v2, 4 runs (5 to 10 atoms): 12 to 36 s each on 4 vCPUs (AMD EPYC, Intel Xeon).", "ωB97X-D3(BJ) relaxations and vibrations, and single points in four functionals, in PySCF, 2 runs (7 to 10 atoms): 543 to 701 s each on 8 vCPUs (AMD EPYC).", "ωB97X-D3(BJ) relaxations and vibrations, and single points in four functionals, in PySCF, 2 runs (5 to 8 atoms): 37 to 60 s each on 4 vCPUs (AMD EPYC)."]}